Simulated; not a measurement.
{"material": "Cmcm LaRh(010) on P2₁/c La₂SiO₅(10-1)", "family": "metals on semiconductors and insulators", "design": {"substrate": "La2SiO5", "film": "LaRh", "fit": 1}, "method": "One abrupt interface between two stoichiometric slabs in vacuum, at 0 K, with the film strained to the substrate. Indices are on the axes of each space group's standard setting. Each crystal was relaxed beforehand in r²SCAN+rVV10 in VASP. The learned potential PET-MAD ranked its faces and endings, and with D3 chose the arrangement, and but for magnetic metals and some other magnets set the film's thinning and inner displacements and each slab's far face, which DFT holds as they are. r²SCAN+rVV10 in our DFT code (PAW, 480 eV, dipole correction) relaxed up to 6 Å on each side of the interface, and the same atoms of each slab alone, for up to three pairs of endings. The values are those of the pair with the highest work of separation less the cost of its two cuts, which is the potential's less what the bare slabs gain in DFT. Band edges are those of the unstrained bulk crystals in HSE06, plus any spin–orbit shift from r²SCAN in VASP, lined up by the atoms' potentials in each slab's middle, and followed to the interface along any field there.", "check_against_measurements": {"summary": "The barriers were compared with published measurements on 249 pairs, whatever face was measured and with a pair's two barriers related by its measured gap, and were 0.45 eV off for electrons and 0.53 for holes (root mean square), with the largest misses on wide gaps. Their differences between two substrates under one metal beat predicting none, though for electrons only narrowly without the gaps of over 5 eV, but those between two metals on one substrate didn't: they were 0.44 eV off against 0.38, though 70% of those measured at 0.2 eV or more had the right sign. The works were compared with those of 62 pairs, mostly from liquid drops on ceramics or glass and then raised by 28% (the median by which the solid metals' calculated surface energies exceed their liquids' measured surface tensions), and were 0.76 J/m² too high on average, most of all on nitrides, SiC and diamond, and their differences were worse than predicting none (1.04 against 0.54 J/m²). The dipole is unchecked. Where two metals' barriers were calculated to differ by 0.65 eV or more, the measured difference was typically a third of that, so a ranking of metals is the calculation's, and may not hold in real contacts. The 25 electron barriers that were calculated at 0.6 eV or less, with 1.5 eV or more for holes, were 0.5 eV too low on average. About a fifth of the library was added after this comparison: most of its magnets, ordered alloys and semimetals, every crystal of over 24 atoms, and those with Pr, Nd or a noble gas. Eleven electron barriers with those metals, seven of them Cr's, were then 0.77 eV off, or 0.43 without Cr on BN, which was 2.2 eV too low. Three more were stopped unfinished.", "properties": {"electron barrier": {"bar": "missed, with an error in a change of substrate of 0.63 eV, against a bar of 0.40 and 1.31 for predicting no change", "least_change_taken_as_resolved": "0.65 eV"}, "hole barrier": {"bar": "missed, with an error in a change of substrate of 0.80 eV, against a bar of 0.40 and 1.71 for predicting no change", "least_change_taken_as_resolved": "0.8 eV"}}, "failed": {"a barrier's change between two metals on one substrate": "an error of 0.44 eV, against a bar of 0.40 and 0.38 for predicting no change", "work of separation": "an error in a change of 1.04 J/m², against a bar of 0.45 and 0.54 for predicting no change"}}, "known_limit": "Against measurements of liquid metals on crystals with a gap, this method's works of separation did worse than predicting no change. They are those of ideal, clean faces, and can be many times the measured ones, above all on diamond, SiC and nitrides.", "warnings": ["Only those faces of La₂SiO₅ that have small cells were tried, so it may have one of lower energy.", "Nothing tests how far the two crystals would react in time, or whether this interface could be grown. Other faces, endings or oxygen contents can give very different values."], "substrate": {"formula": "La2SiO5", "space_group": "P2_1/c", "lattice_lengths_A": [9.279, 7.502, 7.012], "face": "(10-1)", "cells_in_the_ending": 1, "outer_planes_before_relaxing": "O₂, O₃ at 0.4 Å, La₂Si at 1.0 Å, La₂Si at 1.3 Å", "on_the_relaxed_bare_face": "each element's outermost atom lies at a depth of 0.0 Å for O, 0.9 Å for La and 1.0 Å for Si", "hse06_gap_eV": 6.24, "r2scan_rvv10_gap_without_spin_orbit_coupling_eV": 5.07, "spin_orbit_coupling_included": true, "bare_ionisation_energy_eV": 6.97, "bare_electron_affinity_eV": 0.72}, "film": {"formula": "LaRh", "space_group": "Cmcm", "lattice_lengths_A": [3.966, 11.513, 4.098], "face": "(010)", "cells_in_the_ending": 1, "outer_planes_before_relaxing": "La, Rh at 0.6 Å, Rh at 2.6 Å", "on_the_relaxed_bare_face": "each element's outermost atom lies at a depth of 0.0 Å for La and 0.7 Å for Rh", "note": "The lattice lengths are the unstrained crystal's, and the bare levels the strained film's.", "bare_work_function_eV": 2.78}, "fit": "9 cells of LaRh(010) on 2 of La₂SiO₅(10-1), with [30-1] along [111], in 145.3 Å² and 264 atoms; the film is strained by +4.0% and −4.6% in the plane and +0.7% along its normal", "values": {"electron_barrier_eV": 1.68, "hole_barrier_eV": 4.56, "work_of_separation_J_per_m2": 1.01, "shortest_distance_across_A": 2.38, "interface_dipole_eV": 0.37}, "standard_errors": {}, "definitions": {"electron_barrier_eV": "The substrate's conduction edge less the Fermi level.", "hole_barrier_eV": "The Fermi level less the substrate's valence edge.", "work_of_separation_J_per_m2": "The energy to part the interface into two relaxed slabs, with the film still strained.", "shortest_distance_across_A": "The shortest distance between an atom of the substrate and one of the film.", "interface_dipole_eV": "How far joining raises the film's levels against the substrate's, from where a common vacuum level puts them."}, "search": ["the learned potential PET-MAD, with D3's dispersion, relaxed 32 placings, and has a work of separation of 1.19 J/m² for this one", "La₂SiO₅ ends, before relaxing and in one cell of its face, in O₂, O₃ at 0.4 Å, La₂Si at 1.0 Å, La₂Si at 1.3 Å", "LaRh ends, before relaxing and in one cell of its face, in La, Rh at 0.6 Å, Rh at 2.6 Å"], "other_endings": [], "bonding": "shortest distance across 2.38 Å (La–O, the film's atom first); contacts within 1.17 times their covalent radii and 0.7 Å of both atoms' shortest: La–O 6.9 per nm² at 2.38–2.94 Å, Rh–La 2.8 per nm² at 3.34–3.86 Å, La–Si 0.7 per nm² at 3.41 Å, La–La 0.7 per nm² at 3.80 Å", "structure": {"cell_A": [[7.502, 9.682, 0.0], [-7.502, 9.682, 0.0], [0.0, 0.0, 43.2]], "symbols": "O O O O O La La Si Si La La O O O O O O O O O O La La Si Si La La O O O O O O O O O O La La Si Si La La O O O O O O O O O O La La Si Si La La O O O O O O O O O O La La Si Si La La O O O O O O O O O O La La Si Si La La O O O O O O O O O O La La Si Si La La O O O O O O O O O O La La Si Si La La O O O O O O O O O O La La Si Si La La O O O O O O O O O O La La Si Si La La O O O O O O O O O O La La Si Si La La O O O O O O O O O O La La Si Si La La O O O O O La Rh Rh La La Rh Rh La La Rh Rh La La Rh Rh La La Rh Rh La La Rh Rh La La Rh Rh La La Rh Rh La La Rh Rh La La Rh Rh La La Rh Rh La La Rh Rh La La Rh Rh La La Rh Rh La La Rh Rh La La Rh Rh La La Rh Rh La La Rh Rh La", "substrate_atoms": 192, "positions_from_the_learned_potential_A": [[0.63, 5.78, 7.16], [-3.57, 12.01, 7.43], [2.77, 9.48, 7.58], [-1.84, 14.14, 7.71], [6.58, 9.47, 7.81], [2.7, 4.43, 8.0], [0.91, 8.07, 8.08], [-0.51, 14.91, 8.2], [-4.39, 10.9, 8.29], [4.74, 8.19, 8.49], [-1.31, 11.77, 8.47], [2.89, 6.65, 8.78], [-5.67, 11.68, 8.89], [-0.93, 16.27, 9.05], [0.35, 4.16, 9.1], [-3.24, 10.45, 9.41], [3.22, 4.27, 10.28], [-0.32, 10.56, 10.58], [0.99, 8.15, 10.58], [-1.89, 12.68, 10.75], [4.7, 7.98, 10.84], [1.1, 2.95, 11.09], [2.81, 6.58, 11.22], [-3.17, 13.41, 11.37], [0.56, 9.49, 11.44], [-0.93, 16.3, 11.58], [-2.6, 10.26, 11.71], [0.97, 5.25, 11.99], [-5.66, 10.23, 12.07], [-2.76, 14.76, 12.2], [-4.03, 12.35, 12.27], [-0.53, 18.6, 12.53], [0.53, 2.81, 13.47], [4.03, 9.06, 13.73], [2.76, 6.65, 13.8], [-1.86, 11.17, 13.93], [-0.95, 16.17, 14.02], [-4.91, 11.18, 14.3], [0.94, 5.1, 14.42], [-0.58, 11.94, 14.55], [3.17, 8.0, 14.64], [-2.82, 14.84, 14.77], [6.35, 8.77, 14.88], [2.8, 3.77, 15.17], [1.89, 8.77, 15.25], [-0.99, 13.29, 15.39], [0.28, 1.21, 15.46], [4.28, 7.45, 15.72], [-4.28, 11.03, 16.65], [-0.28, 17.27, 16.91], [0.99, 5.19, 16.98], [-1.89, 9.71, 17.12], [-2.8, 14.71, 17.2], [-6.35, 9.71, 17.49], [2.82, 3.64, 17.6], [-3.17, 10.48, 17.73], [0.58, 6.54, 17.82], [-0.94, 13.38, 17.95], [4.91, 7.3, 18.07], [0.95, 2.31, 18.35], [1.86, 7.31, 18.44], [-2.76, 11.83, 18.57], [3.47, 9.42, 18.64], [-0.53, 15.67, 18.9], [0.53, 9.56, 19.84], [4.02, 6.12, 20.12], [2.81, 3.71, 20.22], [5.69, 8.23, 20.36], [-0.93, 13.26, 20.41], [2.6, 8.2, 20.65], [0.94, 2.17, 20.75], [6.95, 9.01, 20.96], [3.19, 5.07, 21.05], [-2.79, 11.94, 21.11], [-1.08, 15.54, 21.26], [-4.66, 10.52, 21.55], [1.89, 5.78, 21.67], [-0.99, 10.33, 21.76], [0.36, 7.96, 21.81], [-3.17, 14.24, 22.12], [3.19, 8.02, 23.04], [-0.28, 14.35, 23.31], [0.96, 2.25, 23.29], [-1.86, 16.49, 23.63], [-2.75, 11.84, 23.6], [1.1, 6.69, 23.89], [-4.66, 10.47, 23.9], [4.3, 7.53, 24.16], [0.52, 3.58, 24.13], [-0.92, 10.35, 24.21], [-2.52, 14.08, 24.43], [0.88, 8.93, 24.78], [1.78, 4.37, 24.76], [4.68, 8.91, 24.96], [3.5, 6.42, 25.04], [-0.51, 12.64, 25.22], [0.63, 15.47, 7.16], [3.93, 12.01, 7.43], [-4.74, 9.48, 7.58], [-1.84, 4.46, 7.71], [-0.92, 9.47, 7.81], [2.7, 14.11, 8.0], [0.91, 17.75, 8.08], [-0.51, 5.23, 8.2], [3.11, 10.9, 8.29], [-2.77, 8.19, 8.49], [-1.31, 2.09, 8.47], [-4.62, 6.65, 8.78], [1.83, 11.68, 8.89], [-0.93, 6.59, 9.05], [0.35, 13.84, 9.1], [4.26, 10.45, 9.41], [3.22, 13.95, 10.28], [-0.32, 0.87, 10.58], [0.99, 17.84, 10.58], [-1.89, 2.99, 10.75], [-2.8, 7.98, 10.84], [1.1, 12.64, 11.09], [-4.69, 6.58, 11.22], [4.33, 13.41, 11.37], [-6.94, 9.49, 11.44], [-0.93, 6.62, 11.58], [4.9, 10.26, 11.71], [0.97, 14.93, 11.99], [1.84, 10.23, 12.07], [-2.76, 5.08, 12.2], [3.47, 12.35, 12.27], [-0.53, 8.92, 12.53], [0.53, 12.5, 13.47], [-3.47, 9.06, 13.73], [-4.74, 6.65, 13.8], [5.65, 11.17, 13.93], [-0.95, 6.49, 14.02], [2.6, 11.18, 14.3], [0.94, 14.78, 14.42], [-0.58, 2.26, 14.55], [-4.34, 8.0, 14.64], [-2.82, 5.16, 14.77], [-1.15, 8.77, 14.88], [2.8, 13.45, 15.17], [-5.61, 8.77, 15.25], [-0.99, 3.61, 15.39], [0.28, 10.89, 15.46], [-3.22, 7.45, 15.72], [3.22, 11.03, 16.65], [-0.28, 7.59, 16.91], [0.99, 14.87, 16.98], [5.61, 9.71, 17.12], [-2.8, 5.03, 17.2], [1.15, 9.71, 17.49], [2.82, 13.32, 17.6], [4.34, 10.48, 17.73], [0.58, 16.22, 17.82], [-0.94, 3.7, 17.95], [-2.6, 7.3, 18.07], [0.95, 11.99, 18.35], [-5.65, 7.31, 18.44], [4.74, 11.83, 18.57], [-4.03, 9.42, 18.64], [-0.53, 5.98, 18.9], [-6.97, 9.56, 19.84], [-3.5, 6.1, 20.16], [2.79, 13.37, 20.22], [-1.82, 8.22, 20.31], [-0.97, 3.54, 20.41], [-4.9, 8.23, 20.66], [0.95, 11.84, 20.72], [-0.56, 8.98, 20.92], [3.15, 14.73, 21.07], [4.7, 11.89, 21.14], [-1.16, 5.82, 21.25], [2.82, 10.46, 21.57], [1.86, 15.45, 21.69], [6.52, 10.35, 21.8], [0.32, 17.66, 21.89], [-3.24, 4.5, 22.17], [-4.3, 8.01, 22.99], [-0.37, 4.65, 23.28], [0.97, 11.89, 23.25], [-1.71, 7.01, 23.37], [4.6, 11.68, 23.68], [1.33, 16.45, 24.0], [2.74, 10.28, 23.88], [-3.05, 7.62, 24.0], [0.57, 13.21, 24.11], [6.59, 10.33, 24.38], [-2.76, 4.18, 24.53], [-6.43, 9.07, 24.75], [1.87, 13.94, 24.73], [-2.81, 9.05, 24.75], [-3.74, 6.49, 24.96], [-0.63, 2.96, 25.14], [6.6, 10.15, 36.04], [-1.32, 17.14, 35.45], [0.77, 1.55, 33.45], [0.35, 18.22, 32.9], [0.82, 1.49, 30.41], [0.29, 18.19, 29.85], [6.53, 10.07, 27.88], [-1.6, 17.16, 27.18], [1.6, 16.6, 36.04], [1.19, 13.91, 35.45], [-4.23, 8.0, 33.45], [2.85, 14.99, 32.9], [-4.25, 8.02, 30.43], [2.85, 15.06, 29.78], [1.35, 16.52, 27.83], [1.27, 13.84, 27.18], [4.1, 13.37, 36.04], [3.69, 10.69, 35.45], [-1.73, 4.77, 33.45], [5.35, 11.76, 32.9], [-1.74, 4.82, 30.39], [5.36, 11.79, 29.9], [4.26, 13.53, 27.75], [3.9, 10.71, 27.44], [3.26, 8.0, 36.04], [2.85, 5.31, 35.45], [4.94, 9.08, 33.45], [4.52, 6.38, 32.9], [4.96, 9.06, 30.5], [4.51, 6.31, 29.9], [3.29, 8.09, 28.27], [2.64, 5.19, 27.11], [-1.74, 14.45, 36.04], [-2.15, 11.76, 35.45], [-0.06, 15.53, 33.45], [-0.48, 12.84, 32.9], [-0.12, 15.5, 30.33], [-0.44, 12.84, 29.8], [-2.0, 14.45, 27.81], [-2.0, 11.87, 27.4], [0.76, 11.22, 36.04], [0.35, 8.53, 35.45], [2.44, 12.3, 33.45], [2.02, 9.61, 32.9], [2.49, 12.38, 30.43], [2.03, 9.68, 30.05], [1.17, 11.25, 27.96], [0.57, 8.62, 27.23], [-5.07, 12.3, 36.04], [-5.48, 9.61, 35.45], [-3.39, 13.38, 33.45], [-3.82, 10.69, 32.9], [-3.44, 13.34, 30.38], [-3.84, 10.65, 29.85], [-4.96, 11.92, 27.65], [-5.7, 9.4, 27.19], [-2.57, 9.07, 36.04], [-2.98, 6.38, 35.45], [-0.89, 10.15, 33.45], [-1.32, 7.46, 32.9], [-0.87, 10.16, 30.42], [-1.29, 7.44, 29.81], [-2.25, 9.35, 27.99], [-3.03, 6.55, 27.35], [-0.07, 5.84, 36.04], [-0.48, 3.16, 35.45], [1.61, 6.93, 33.45], [1.18, 4.23, 32.9], [1.56, 6.89, 30.41], [1.23, 4.17, 29.79], [0.03, 6.01, 27.71], [-0.4, 3.15, 27.48]], "relaxed_positions_A": [[0.63, 5.78, 7.16], [-3.57, 12.01, 7.43], [2.77, 9.48, 7.58], [-1.84, 14.14, 7.71], [6.58, 9.47, 7.81], [2.7, 4.43, 8.0], [0.91, 8.07, 8.08], [-0.51, 14.91, 8.2], [-4.39, 10.9, 8.29], [4.74, 8.19, 8.49], [-1.31, 11.77, 8.47], [2.89, 6.65, 8.78], [-5.67, 11.68, 8.89], [-0.93, 16.27, 9.05], [0.35, 4.16, 9.1], [-3.24, 10.45, 9.41], [3.22, 4.27, 10.28], [-0.32, 10.56, 10.58], [0.99, 8.15, 10.58], [-1.89, 12.68, 10.75], [4.7, 7.98, 10.84], [1.1, 2.95, 11.09], [2.81, 6.58, 11.22], [-3.17, 13.41, 11.37], [0.56, 9.49, 11.44], [-0.93, 16.3, 11.58], [-2.6, 10.26, 11.71], [0.97, 5.25, 11.99], [-5.66, 10.23, 12.07], [-2.76, 14.76, 12.2], [-4.03, 12.35, 12.27], [-0.53, 18.6, 12.53], [0.53, 2.81, 13.47], [4.03, 9.06, 13.73], [2.76, 6.65, 13.8], [-1.86, 11.17, 13.93], [-0.95, 16.17, 14.02], [-4.91, 11.18, 14.3], [0.94, 5.1, 14.42], [-0.58, 11.94, 14.55], [3.17, 8.0, 14.64], [-2.82, 14.84, 14.77], [6.35, 8.77, 14.88], [2.8, 3.77, 15.17], [1.89, 8.77, 15.25], [-0.99, 13.29, 15.39], [0.28, 1.21, 15.46], [4.28, 7.45, 15.72], [-4.28, 11.03, 16.65], [-0.28, 17.27, 16.91], [0.99, 5.19, 16.98], [-1.89, 9.71, 17.12], [-2.8, 14.71, 17.2], [-6.35, 9.71, 17.49], [2.82, 3.64, 17.6], [-3.17, 10.48, 17.73], [0.58, 6.54, 17.82], [-0.94, 13.38, 17.95], [4.91, 7.3, 18.07], [0.95, 2.31, 18.35], [1.86, 7.31, 18.44], [-2.76, 11.83, 18.57], [3.47, 9.42, 18.64], [-0.53, 15.67, 18.9], [0.53, 9.56, 19.84], [4.03, 6.13, 20.09], [2.79, 3.72, 20.18], [5.68, 8.23, 20.34], [-0.92, 13.24, 20.38], [2.59, 8.2, 20.67], [0.94, 2.17, 20.78], [6.94, 9.02, 20.96], [3.19, 5.08, 21.01], [-2.79, 11.95, 21.13], [-1.08, 15.55, 21.29], [-4.66, 10.52, 21.53], [1.9, 5.82, 21.62], [-1.0, 10.33, 21.76], [0.35, 7.95, 21.79], [-3.18, 14.24, 22.09], [3.21, 8.03, 23.03], [-0.3, 14.35, 23.28], [1.01, 2.26, 23.29], [-1.84, 16.49, 23.6], [-2.78, 11.83, 23.58], [1.12, 6.7, 23.88], [-4.65, 10.42, 23.88], [4.33, 7.54, 24.13], [0.56, 3.6, 24.11], [-0.91, 10.38, 24.23], [-2.55, 14.08, 24.44], [0.86, 8.92, 24.76], [1.8, 4.41, 24.74], [4.71, 8.92, 24.94], [3.53, 6.44, 25.03], [-0.54, 12.68, 25.22], [0.63, 15.47, 7.16], [3.93, 12.01, 7.43], [-4.74, 9.48, 7.58], [-1.84, 4.46, 7.71], [-0.92, 9.47, 7.81], [2.7, 14.11, 8.0], [0.91, 17.75, 8.08], [-0.51, 5.23, 8.2], [3.11, 10.9, 8.29], [-2.77, 8.19, 8.49], [-1.31, 2.09, 8.47], [-4.62, 6.65, 8.78], [1.83, 11.68, 8.89], [-0.93, 6.59, 9.05], [0.35, 13.84, 9.1], [4.26, 10.45, 9.41], [3.22, 13.95, 10.28], [-0.32, 0.87, 10.58], [0.99, 17.84, 10.58], [-1.89, 2.99, 10.75], [-2.8, 7.98, 10.84], [1.1, 12.64, 11.09], [-4.69, 6.58, 11.22], [4.33, 13.41, 11.37], [-6.94, 9.49, 11.44], [-0.93, 6.62, 11.58], [4.9, 10.26, 11.71], [0.97, 14.93, 11.99], [1.84, 10.23, 12.07], [-2.76, 5.08, 12.2], [3.47, 12.35, 12.27], [-0.53, 8.92, 12.53], [0.53, 12.5, 13.47], [-3.47, 9.06, 13.73], [-4.74, 6.65, 13.8], [5.65, 11.17, 13.93], [-0.95, 6.49, 14.02], [2.6, 11.18, 14.3], [0.94, 14.78, 14.42], [-0.58, 2.26, 14.55], [-4.34, 8.0, 14.64], [-2.82, 5.16, 14.77], [-1.15, 8.77, 14.88], [2.8, 13.45, 15.17], [-5.61, 8.77, 15.25], [-0.99, 3.61, 15.39], [0.28, 10.89, 15.46], [-3.22, 7.45, 15.72], [3.22, 11.03, 16.65], [-0.28, 7.59, 16.91], [0.99, 14.87, 16.98], [5.61, 9.71, 17.12], [-2.8, 5.03, 17.2], [1.15, 9.71, 17.49], [2.82, 13.32, 17.6], [4.34, 10.48, 17.73], [0.58, 16.22, 17.82], [-0.94, 3.7, 17.95], [-2.6, 7.3, 18.07], [0.95, 11.99, 18.35], [-5.65, 7.31, 18.44], [4.74, 11.83, 18.57], [-4.03, 9.42, 18.64], [-0.53, 5.98, 18.9], [-6.97, 9.56, 19.84], [-3.5, 6.11, 20.13], [2.77, 13.38, 20.19], [-1.84, 8.22, 20.29], [-0.97, 3.53, 20.38], [-4.92, 8.22, 20.66], [0.95, 11.83, 20.75], [-0.57, 8.98, 20.91], [3.14, 14.73, 21.04], [4.69, 11.9, 21.18], [-1.17, 5.82, 21.26], [2.81, 10.48, 21.57], [1.84, 15.47, 21.64], [6.52, 10.36, 21.79], [0.32, 17.66, 21.88], [-3.27, 4.51, 22.15], [-4.28, 8.0, 22.96], [-0.32, 4.65, 23.23], [0.98, 11.91, 23.26], [-1.71, 6.96, 23.35], [4.6, 11.7, 23.67], [1.34, 16.46, 24.03], [2.75, 10.28, 23.91], [-3.04, 7.61, 23.97], [0.55, 13.24, 24.12], [6.61, 10.36, 24.42], [-2.74, 4.22, 24.54], [-6.42, 9.07, 24.78], [1.83, 13.99, 24.75], [-2.76, 9.03, 24.7], [-3.75, 6.51, 24.95], [-0.59, 2.99, 25.13], [6.58, 10.16, 36.26], [-1.33, 17.15, 35.66], [0.76, 1.56, 33.66], [0.33, 18.23, 33.11], [0.77, 1.52, 30.53], [0.25, 18.22, 29.9], [6.52, 10.11, 27.93], [-1.68, 17.2, 27.2], [1.58, 16.61, 36.26], [1.17, 13.93, 35.66], [-4.24, 8.01, 33.66], [2.83, 15.0, 33.11], [-4.27, 8.02, 30.54], [2.83, 15.05, 29.83], [1.33, 16.55, 27.89], [1.28, 13.82, 27.22], [4.08, 13.39, 36.26], [3.67, 10.7, 35.66], [-1.74, 4.79, 33.66], [5.33, 11.77, 33.11], [-1.74, 4.84, 30.5], [5.31, 11.81, 29.98], [4.25, 13.56, 27.82], [3.87, 10.71, 27.51], [3.25, 8.01, 36.26], [2.84, 5.32, 35.66], [4.92, 9.09, 33.66], [4.5, 6.4, 33.11], [4.94, 9.06, 30.63], [4.52, 6.33, 29.95], [3.26, 8.07, 28.23], [2.61, 5.23, 27.17], [-1.75, 14.46, 36.26], [-2.17, 11.77, 35.66], [-0.08, 15.54, 33.66], [-0.5, 12.85, 33.11], [-0.12, 15.52, 30.44], [-0.46, 12.84, 29.85], [-2.0, 14.42, 27.89], [-2.02, 11.87, 27.46], [0.75, 11.24, 36.26], [0.33, 8.55, 35.66], [2.42, 12.32, 33.66], [2.0, 9.62, 33.11], [2.45, 12.38, 30.56], [2.03, 9.67, 30.11], [1.09, 11.22, 28.02], [0.55, 8.63, 27.27], [-5.09, 12.31, 36.26], [-5.5, 9.62, 35.66], [-3.41, 13.39, 33.66], [-3.84, 10.7, 33.11], [-3.46, 13.38, 30.52], [-3.87, 10.67, 29.96], [-5.04, 12.06, 27.88], [-5.73, 9.39, 27.26], [-2.59, 9.08, 36.26], [-3.0, 6.4, 35.66], [-0.91, 10.16, 33.66], [-1.34, 7.47, 33.11], [-0.88, 10.16, 30.56], [-1.28, 7.45, 29.91], [-2.41, 9.26, 28.09], [-3.04, 6.63, 27.36], [-0.09, 5.86, 36.26], [-0.5, 3.17, 35.66], [1.59, 6.94, 33.66], [1.17, 4.24, 33.11], [1.59, 6.92, 30.54], [1.18, 4.24, 29.92], [-0.01, 6.01, 27.82], [-0.4, 3.18, 27.5]], "largest_force_eV_per_A": 0.041}, "run_times": ["structure search with the learned potential PET-MAD and D3 (264 atoms): 636 s on 16 vCPUs (AMD EPYC).", "r²SCAN+rVV10 potentials and edges of a bulk crystal in our DFT code (32 atoms): 19 s on 16 vCPUs (Intel Xeon).", "HSE06 band edges of a bulk crystal in our DFT code (32 atoms): 12 s on 60 vCPUs (AMD EPYC).", "r²SCAN+rVV10 relaxation of a slab in our DFT code, 2 runs (192 to 264 atoms): 244 to 1,525 s each on 16 vCPUs (Intel Xeon).", "r²SCAN+rVV10 single point of a slab in our DFT code, 2 runs (192 to 264 atoms): 294 to 408 s each on 16 vCPUs (Intel Xeon).", "r²SCAN+rVV10 relaxation of a slab in our DFT code (72 atoms): 956 s on 16 vCPUs (Intel Xeon).", "r²SCAN+rVV10 single point of a slab in our DFT code (72 atoms): 200 s on 16 vCPUs (Intel Xeon)."]}